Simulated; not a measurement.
{"title": "Ordered monolayers of R–COOH (R = butyl) on bare Nb(110)", "method": "Plane-wave PAW DFT in VASP 6.6.1, at 0 K with no vibrations. rev-vdW-DF2 relaxed the structures, and r²SCAN+rVV10, optB88-vdW and BEEF-vdW are single points on those. The three vdW-DFs use VASP's recommended PAW datasets at 500 eV, and r²SCAN+rVV10 harder ones at 600 eV. The single points have real-space projectors, a dipole correction and on a metal a finer mesh of k-points than the relaxations. Smearing is Gaussian, of 0.15 eV on a metal and otherwise 0.03, and energies are extrapolated to none. At each density, rigid molecules with extended chains were packed from random starts, the learned potential PET-MAD-S with D3 relaxed and varied the best of those, and DFT relaxed the lowest few. The free molecule is the lowest of up to four conformers, with its chain extended. A second search on the potential began from the lowest arrangements of the heads and their protons that it had found with ethyl tails.", "known_errors": "This kind of calculation missed our marks against measured monolayers, each of which was compared at its measured density, or else at the one with the lowest energy per molecule. For 33 layers the change of work function was off by 0.5 to 0.6 eV (69 to 87%, by the functional), mostly too negative, which is about as poor as guessing one value. Only 8 of those were measured from a clean face, and there rev-vdW-DF2 was off by 0.4 eV (56%). The tilts of 22 were off by 23° (109%), mostly too large. The thicknesses of 13 were off by 18%, and the densities of 18 by 19%, both mostly too small. The energies are unchecked. A second, harder search of 55 random layers found a packing over 0.1 eV lower for 3 of them, by up to 0.3 eV (16%). It moved their changes of work function, which depend strongly on the packing, by about 0.14 eV (12%) on average, and by up to 1.6 eV. Finer k-points moved 16 layers' energies by at most 0.02 eV (0.3% on average). The layer is a perfect crystal with at most three molecules in its cell, on a flat face. So small a cell can space the heads unevenly, which overstates a layer's crowding. A real layer has disordered chains, domains and pinholes, and may rebuild the face, as thiolates do on Cu, Ag and Au by binding adatoms. The search started from the stated form of the head, with acidic protons free to move, so another form may be lower. No barrier to forming the layer, or to its falling apart, was calculated. The energies leave out the entropy that a gas loses on binding, and any solvent, so they don't by themselves say which density forms. ", "face": {"name": "bare Nb(110)", "made": "The slab was cut from the bulk crystal, with 4 atomic layers. The lowest 2 are held at the bulk's places. It keeps the lattice constants of r²SCAN+rVV10, and was relaxed again in each layer's own cell."}, "molecule": {"formula": "C₅H₁₀O₂", "smiles": "OC(=O)CCCC", "R": "butyl"}, "equation": "R–COOH → RCOO* + ½ H₂", "notation": "* marks what is on the face, and a negative energy is downhill from the clean face and the gas. A tilt is from the face's normal, and the thickness runs from the clean face's highest atom to each molecule's highest, both other than H, and is averaged over the cell's molecules. The change of work function is that of the vacuum level over the face, against that under the slab.", "layers": [{"molecules_per_nm²": 5.21, "area_per_molecule_Å²": 19.2, "molecules_in_the_cell": 2, "k_points": "5×9", "energy_of_the_equation_per_molecule_eV": {"rev-vdW-DF2": -3.28, "r²SCAN+rVV10": -3.54, "optB88-vdW": -3.43, "BEEF-vdW": -2.67}, "energy_per_area_in_rev-vdW-DF2_eV_per_nm²": -17.1, "change_of_work_function_eV": {"rev-vdW-DF2": -1.18, "r²SCAN+rVV10": -1.28, "optB88-vdW": -1.09, "BEEF-vdW": -1.0}, "work_function_of_the_clean_slab_eV": {"rev-vdW-DF2": 4.69, "r²SCAN+rVV10": 4.67, "optB88-vdW": 4.7, "BEEF-vdW": 4.68}, "tilt_of_each_tail_degrees": [10, 17], "thickness_Å": 7.0, "gauche_bonds_within_the_cell's_tails": 0, "each_molecule's_bonds_to_the_face_Å": ["O–Nb 2.12, O–Nb 2.16, O–Nb 2.22, O–Nb 2.26, C–Nb 2.33, C–Nb 2.42, O–Nb 2.49, C–Nb 2.82", "O–Nb 2.12, O–Nb 2.18, O–Nb 2.19, O–Nb 2.24, O–Nb 2.25, C–Nb 2.37, C–Nb 2.39, C–Nb 2.65, O–Nb 2.68"], "packings_relaxed_with_the_potential": 236, "DFT's_other_packings_above_it_eV_per_molecule": [0.03, 0.14, 0.15], "notes_on_the_results": {"doubts": ["A carboxylate has bent over, and binds through its carbon too, with two single C–O bonds. Its dipole is unlike the upright form's."]}}, {"molecules_per_nm²": 4.34, "area_per_molecule_Å²": 23.0, "molecules_in_the_cell": 1, "k_points": "8×10", "energy_of_the_equation_per_molecule_eV": {"rev-vdW-DF2": -3.41, "r²SCAN+rVV10": -3.71, "optB88-vdW": -3.57, "BEEF-vdW": -2.81}, "energy_per_area_in_rev-vdW-DF2_eV_per_nm²": -14.8, "change_of_work_function_eV": {"rev-vdW-DF2": -1.23, "r²SCAN+rVV10": -1.36, "optB88-vdW": -1.16, "BEEF-vdW": -1.08}, "work_function_of_the_clean_slab_eV": {"rev-vdW-DF2": 4.68, "r²SCAN+rVV10": 4.68, "optB88-vdW": 4.71, "BEEF-vdW": 4.68}, "tilt_of_each_tail_degrees": [46], "thickness_Å": 5.8, "gauche_bonds_within_the_cell's_tails": 0, "each_molecule's_bonds_to_the_face_Å": ["O–Nb 2.13, O–Nb 2.16, O–Nb 2.20, O–Nb 2.24, O–Nb 2.32, C–Nb 2.38, C–Nb 2.43, C–Nb 2.70, O–Nb 2.78"], "packings_relaxed_with_the_potential": 203, "DFT's_other_packings_above_it_eV_per_molecule": [0.03, 0.35], "notes_on_the_results": {"doubts": ["A carboxylate has bent over, and binds through its carbon too, with two single C–O bonds. Its dipole is unlike the upright form's."]}}, {"molecules_per_nm²": 3.72, "area_per_molecule_Å²": 26.9, "molecules_in_the_cell": 2, "k_points": "4×8", "energy_of_the_equation_per_molecule_eV": {"rev-vdW-DF2": -3.49, "r²SCAN+rVV10": -3.78, "optB88-vdW": -3.64, "BEEF-vdW": -2.9}, "energy_per_area_in_rev-vdW-DF2_eV_per_nm²": -13.0, "change_of_work_function_eV": {"rev-vdW-DF2": -1.03, "r²SCAN+rVV10": -1.18, "optB88-vdW": -0.98, "BEEF-vdW": -0.9}, "work_function_of_the_clean_slab_eV": {"rev-vdW-DF2": 4.68, "r²SCAN+rVV10": 4.67, "optB88-vdW": 4.7, "BEEF-vdW": 4.67}, "tilt_of_each_tail_degrees": [49, 59], "thickness_Å": 5.4, "gauche_bonds_within_the_cell's_tails": 0, "each_molecule's_bonds_to_the_face_Å": ["O–Nb 2.14, O–Nb 2.15, O–Nb 2.19, O–Nb 2.23, C–Nb 2.37, O–Nb 2.38, C–Nb 2.43, C–Nb 2.74", "O–Nb 2.11, O–Nb 2.21, O–Nb 2.22, O–Nb 2.25, O–Nb 2.28, C–Nb 2.36, C–Nb 2.39, C–Nb 2.72"], "packings_relaxed_with_the_potential": 237, "DFT's_other_packings_above_it_eV_per_molecule": [0.09, 0.09, 0.11], "notes_on_the_results": {"doubts": ["A carboxylate has bent over, and binds through its carbon too, with two single C–O bonds. Its dipole is unlike the upright form's."]}}], "between_the_densities": {"molecules_per_nm²_with_the_lowest_energy_per_molecule": {"rev-vdW-DF2": 3.72, "r²SCAN+rVV10": 3.72, "optB88-vdW": 3.72, "BEEF-vdW": 3.72}, "one_density_is_within_0.05_eV_of_the_lowest_in_every_method": true, "energy_of_each_added_molecule_eV": {"from 3.72 to 4.34 per nm²": {"rev-vdW-DF2": -2.9, "r²SCAN+rVV10": -3.3, "optB88-vdW": -3.1, "BEEF-vdW": -2.2}, "from 4.34 to 5.21 per nm²": {"rev-vdW-DF2": -2.6, "r²SCAN+rVV10": -2.7, "optB88-vdW": -2.8, "BEEF-vdW": -2.0}}, "note": "An added molecule's energy is a small difference between two layers, which magnifies their errors several times."}, "structure_of_one_layer": {"molecules_per_nm²": 4.34, "cell_Å": [[0.951, 5.379, 0.0], [-3.804, 2.69, 0.0], [0.0, 0.0, 36.0]], "atoms_Å": ["Nb -2.85 4.03 1.00 held", "Nb -1.90 5.38 3.33 held", "Nb -1.92 1.32 5.64", "Nb -0.99 2.61 7.91", "Nb 0.00 4.03 1.00 held", "Nb 0.00 0.00 3.33 held", "Nb -2.87 4.02 5.67", "Nb -1.89 5.33 7.97", "Nb -1.90 1.34 1.00 held", "Nb -0.95 2.69 3.33 held", "Nb -0.00 4.02 5.66", "Nb -0.02 -0.13 8.03", "O 0.45 2.21 9.46", "C 0.69 3.58 9.78", "O -0.50 4.30 9.40", "C 1.07 3.72 11.23", "C 1.49 5.11 11.71", "C 1.94 5.07 13.18", "C 2.37 6.42 13.73", "H 1.91 3.01 11.38", "H 0.23 3.35 11.84", "H 2.32 5.49 11.08", "H 0.66 5.83 11.59", "H 1.11 4.66 13.79", "H 2.77 4.34 13.27", "H 2.72 6.34 14.77", "H 3.20 6.85 13.14", "H 1.55 7.15 13.71"]}, "run_times": ["rev-vdW-DF2 relaxation of a molecule in VASP, with the learned potential PET-MAD-S choosing the steps, 2 runs (17 atoms): 191 to 204 s each on 32 vCPUs (AMD EPYC).", "single points of a molecule in VASP, in rev-vdW-DF2, optB88-vdW, BEEF-vdW (17 atoms): 233 s on 32 vCPUs (AMD EPYC).", "single points of a molecule in VASP, in r²SCAN+rVV10 (17 atoms): 247 s on 32 vCPUs (Intel Xeon).", "rev-vdW-DF2 relaxation of a molecule in VASP, with the learned potential PET-MAD-S choosing the steps (2 atoms): 160 s on 8 vCPUs (AMD EPYC).", "single points of a molecule in VASP, in rev-vdW-DF2, optB88-vdW, BEEF-vdW (2 atoms): 206 s on 8 vCPUs (AMD EPYC).", "single points of a molecule in VASP, in r²SCAN+rVV10 (2 atoms): 183 s on 8 vCPUs (AMD EPYC).", "search over packings with the learned potential PET-MAD-S and D3, 12 runs (40 to 60 atoms): 236 to 398 s each on 32 vCPUs (AMD EPYC, Intel Xeon).", "rev-vdW-DF2 relaxation in VASP, with the learned potential PET-MAD-S choosing the steps, 8 runs (52 to 60 atoms): 1,494 to 6,400 s each on 32 vCPUs (AMD EPYC, Intel Xeon).", "rev-vdW-DF2 relaxation in VASP, with the learned potential PET-MAD-S choosing the steps, 10 runs (12 to 28 atoms): 759 to 2,272 s each on 16 vCPUs (AMD EPYC, Intel Xeon).", "single points in VASP, in rev-vdW-DF2, optB88-vdW, BEEF-vdW, 3 runs (52 to 60 atoms): 2,247 to 3,182 s each on 32 vCPUs (AMD EPYC, Intel Xeon).", "single points in VASP, in r²SCAN+rVV10, 6 runs (12 to 60 atoms): 1,755 to 5,923 s each on 32 vCPUs (AMD EPYC, Intel Xeon).", "single points in VASP, in rev-vdW-DF2, with spin, 2 runs (52 to 60 atoms): 705 to 1,099 s each on 32 vCPUs (AMD EPYC).", "single points in VASP, in rev-vdW-DF2, optB88-vdW, BEEF-vdW, 5 runs (12 to 28 atoms): 1,882 to 5,253 s each on 16 vCPUs (AMD EPYC).", "search over packings with the learned potential PET-MAD-S and D3, 6 runs (22 to 28 atoms): 132 to 208 s each on 16 vCPUs (AMD EPYC, Intel Xeon).", "single points in VASP, in rev-vdW-DF2, with spin (28 atoms): 933 s on 16 vCPUs (AMD EPYC)."]}